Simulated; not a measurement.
{"subject": "Segregation of N to the (10-12)[1-210] symmetric tilt boundary of Ru (hcp)", "series": ["Guests at the (10-12)[1-210] symmetric tilt boundary of Ru (hcp), in which the guest changes", "N at the grain boundaries of Ru (hcp), in which the boundary changes", "N at the (10-12)[1-210] symmetric tilt boundary of hcp metals, in which the host changes"], "method": "Plane-wave PAW r²SCAN, at a cutoff of 510 eV, with no spin–orbit coupling, zero-point energy or entropy. The periodic cell has 128 sites and one guest for every 0.69 nm² of the boundary, 8.3 Å from its images. Its size is fixed, and its second boundary, whose atoms are held, is 12.7 Å away. The learned potential PET-MAD proposed forms at the boundary from 55 starts. r²SCAN relaxed 7 of those forms, mostly the likeliest to be lowest. The perfect crystal, in a cell of 96 sites, was searched likewise. The starts had the guest both on sites and in holes, and an atom that it replaces goes to the perfect crystal. A guest beside a vacancy wasn't tried, and a large one may lie lower there. Relaxations ran to 0.015 eV/Å, looser than the program's default, on 6 k-points with a Gaussian smearing of 0.25 eV. Each energy is a single point on 36 k-points, at a smearing of 0.15 eV, with a search for lower electronic states, extrapolated to no smearing. In those the program solves a few k-points and interpolates to the rest, which isn't its default, and the search's trials take a coarser mesh. The other cells' meshes are about as dense. The other methods are such single points on r²SCAN's lowest structures, scaled to their own volume of Ru: PBEsol (480 eV, lengths × 0.9954) and RPBE (480 eV, lengths × 1.0116). Neighbours are an element's atoms up to 1.25 times as far as its nearest. A segregation energy is a form's energy less that of the guest's lowest form in the perfect crystal, so a negative one means that the boundary binds it. Whether the guest would dissolve or precipitate isn't tested.", "known_errors": "In our tests on 14 cases in metals, twice the area moved the lowest segregation energy by 0.04 eV on average (6% of the mean size, and at most 0.20 eV), and the change in the work of separation by 0.05 eV on average (5% of the mean size, and at most 0.39 eV). Harder searches on other potentials found a form over 0.05 eV lower, in the bulk or at the boundary, in none of 40 random cases, and on the faces in 1 of 40.", "lab_check": "This sort missed its lab check, of segregation energies in metals. Differences between guests' enthalpies in one metal were off by 0.43 eV, or 139% of their measured size. The median of three of our higher-energy boundaries stood for a polycrystal. Ours is the lowest site's energy at 0 K, while a measurement is made hot, and averages over many sites.", "clean_boundary": {"method": "r²SCAN", "crystal": "hcp", "disorientation_deg": 84.59, "energy_J_m2": 0.97, "excess_volume_A": 0.09, "work_of_separation_J_m2": 5.69, "roomiest_hole_radius_A": 1.89, "roomiest_hole_radius_in_the_bulk_A": 1.89, "repeat_in_coincidence_cells": 1, "found_by": "A search of 2,447 trials on interatomic potentials, ranked by the learned PET-MAD, varied the grains' slide, the boundary's number of atoms and its repeat, at the crystal's composition. r²SCAN relaxed the lowest candidates, and this is the lowest of those that ended soundly, or the simplest that ties with it."}, "in_the_perfect_crystal": [{"form": "interstitial", "r²SCAN": {"nearest_site_of_the_clean_cell_A": 1.89, "guest_to_neighbours_A": {"Ru": [2.0, 2.01, 2.01, 2.01, 2.01, 2.01]}, "guest_Voronoi_volume_A3": 8.1, "largest_move_of_the_host_A": 0.12, "guest_Bader_charge_e": -1.13}}, {"form": "interstitial", "r²SCAN": {"nearest_site_of_the_clean_cell_A": 1.5, "guest_to_neighbours_A": {"Ru": [1.84, 1.87, 1.87, 1.87]}, "guest_Voronoi_volume_A3": 9.5, "largest_move_of_the_host_A": 0.33, "guest_Bader_charge_e": -0.99, "above_the_lowest_eV": 0.19}}], "at_the_boundary": [{"form": "interstitial, 1.0 Å from the plane", "such_places_per_nm2": 11.68, "r²SCAN": {"nearest_site_of_the_clean_cell_A": 1.7, "guest_to_neighbours_A": {"Ru": [1.95, 1.95, 1.98, 1.99, 2.43, 2.43]}, "guest_Voronoi_volume_A3": 9.5, "largest_move_of_the_host_A": 0.3, "guest_Bader_charge_e": -1.04, "segregation_energy_eV": -1.08}}, {"form": "interstitial, 1.2 Å from the plane", "such_places_per_nm2": 11.68, "r²SCAN": {"nearest_site_of_the_clean_cell_A": 1.44, "guest_to_neighbours_A": {"Ru": [1.88, 1.91, 1.92, 1.92]}, "guest_Voronoi_volume_A3": 10.1, "largest_move_of_the_host_A": 0.45, "guest_Bader_charge_e": -0.99, "segregation_energy_eV": -0.91}}, {"form": "interstitial, on the plane", "such_places_per_nm2": 5.84, "r²SCAN": {"nearest_site_of_the_clean_cell_A": 1.63, "guest_to_neighbours_A": {"Ru": [1.89, 1.89, 1.92, 1.92]}, "guest_Voronoi_volume_A3": 10.3, "largest_move_of_the_host_A": 0.29, "guest_Bader_charge_e": -0.99, "segregation_energy_eV": -0.74}}, {"form": "interstitial, on the plane", "such_places_per_nm2": 5.84, "r²SCAN": {"nearest_site_of_the_clean_cell_A": 1.81, "guest_to_neighbours_A": {"Ru": [1.97, 1.97, 2.02, 2.02, 2.09, 2.1]}, "guest_Voronoi_volume_A3": 8.7, "largest_move_of_the_host_A": 0.16, "guest_Bader_charge_e": -1.12, "segregation_energy_eV": -0.67}}, {"form": "interstitial, 2.3 Å from the plane", "such_places_per_nm2": 11.68, "r²SCAN": {"nearest_site_of_the_clean_cell_A": 1.5, "guest_to_neighbours_A": {"Ru": [1.91, 1.92, 1.92, 1.92]}, "guest_Voronoi_volume_A3": 9.6, "largest_move_of_the_host_A": 0.41, "guest_Bader_charge_e": -0.99, "segregation_energy_eV": -0.54}}, {"form": "interstitial, 1.4 Å from the plane", "such_places_per_nm2": 11.68, "r²SCAN": {"nearest_site_of_the_clean_cell_A": 1.51, "guest_to_neighbours_A": {"Ru": [1.88, 1.93, 1.93, 1.95, 2.34]}, "guest_Voronoi_volume_A3": 9.6, "largest_move_of_the_host_A": 0.38, "guest_Bader_charge_e": -1.01, "segregation_energy_eV": -0.48}}], "lowest_form": {"segregation_energy_eV": {"r²SCAN": -1.08, "PBEsol": -1.06, "RPBE": -0.97}, "agreement": "The methods agree on the sign. In r²SCAN, PBEsol and RPBE the boundary binds the guest. They span 0.11 eV, or 10% of the largest."}, "cohesion": {"method": "The cell is parted at the weakest cut that was found for the clean boundary (others may be as weak) by 13 Å of vacuum, with a dipole correction, and relaxed. The change in the work of separation is the guest's energy on the faces less that in its lowest form at the boundary (Rice and Wang's measure), so a positive one strengthens it and a negative one embrittles it. This is ideal brittle parting, with no plasticity, and it matters only as far as the guest gathers there. r²SCAN relaxed 5 of the potential's forms on the faces.", "lab_check": "This sort passed its lab check, of the sign of a guest's effect on cohesion in metals. Most of those measurements are loose, and the size of the change is unchecked.", "with_the_guest_in_its_lowest_form_on_or_just_under_either_face": {"form": "added, 1.2 Å beyond the outermost plane of a face", "r²SCAN": {"guest_to_neighbours_A": {"Ru": [1.82, 1.82]}, "largest_move_of_the_host_A": 0.12, "guest_Bader_charge_e": -0.83, "change_in_work_function_eV": 0.51, "segregation_energy_eV": -2.76}, "change_in_work_of_separation_eV_per_guest": {"r²SCAN": -1.68, "PBEsol": -1.62, "RPBE": -1.81}, "at_this_coverage": {"r²SCAN": {"J_m2": -0.39, "percent_of_the_clean_work": -6.9}}, "agreement": "The methods agree on the sign. In r²SCAN, PBEsol and RPBE it lowers the work of separation of the boundary. They span 0.19 eV, or 10% of the largest."}, "with_the_guest_left_where_that_cut_finds_it": {"form": "added, 0.4 Å beyond the outermost plane of a face", "r²SCAN": {"guest_to_neighbours_A": {"Ru": [1.86, 1.93, 1.94]}, "largest_move_of_the_host_A": 0.26, "guest_Bader_charge_e": -0.89, "change_in_work_function_eV": 0.05, "segregation_energy_eV": -2.36}, "change_in_work_of_separation_eV_per_guest": {"r²SCAN": -1.28, "PBEsol": -1.27, "RPBE": -1.37}, "at_this_coverage": {"r²SCAN": {"J_m2": -0.3, "percent_of_the_clean_work": -5.3}}, "agreement": "The methods agree on the sign. In r²SCAN, PBEsol and RPBE it lowers the work of this parting, which isn't the easiest. They span 0.10 eV, or 7% of the largest."}}, "structure": {"about": "The lowest form at the boundary, relaxed in r²SCAN, in Å, from the guest outwards. The boundary is normal to z.", "cell": [[5.408, 6.333, 0.0], [-5.408, 6.333, 0.0], [0.0, 0.0, 25.388]], "atoms": "N 0.00 0.00 0.00; Ru -1.43 0.04 1.32; Ru 1.44 0.04 1.32; Ru 0.00 1.96 -0.32; Ru 0.00 -1.72 -1.01; Ru -1.37 0.35 -1.97; Ru 1.38 0.35 -1.97; Ru -1.35 -2.55 1.03; Ru 1.36 -2.55 1.03; Ru 0.00 2.04 2.44; Ru -2.72 -1.66 -0.92; Ru 2.72 -1.66 -0.92; Ru -2.71 1.94 -0.28; Ru 2.72 1.94 -0.28; Ru 0.00 -1.68 3.01; Ru 0.00 -1.43 -3.55; Ru -1.36 2.93 -2.41; Ru 1.36 2.93 -2.41; Ru -2.72 2.00 2.39; Ru 2.73 2.00 2.38; Ru -1.34 3.79 1.03; Ru 1.35 3.79 1.03; Ru -4.04 0.05 1.04; Ru 4.05 0.05 1.04; Ru 0.00 1.17 -4.03; Ru 1.35 0.33 3.98; Ru -1.35 0.33 3.98; Ru -2.70 -1.66 3.01; Ru 2.70 -1.66 3.01; Ru -1.35 -3.42 -2.42; Ru 1.36 -3.42 -2.42; Ru 0.00 -4.40 -0.28; Ru -4.04 0.34 -1.90; Ru 4.05 0.34 -1.90; Ru -2.70 -1.42 -3.51; Ru 2.71 -1.42 -3.51; Ru 0.00 4.72 -0.92; Ru 0.00 -4.38 2.36; Ru -2.70 1.16 -4.02; Ru 2.71 1.16 -4.02; Ru -1.35 2.92 4.52; Ru 1.35 2.92 4.52; Ru 0.00 4.68 3.00; Ru -4.06 0.34 3.97; Ru 4.06 0.34 3.97; Ru 0.00 -1.41 5.58; Ru -1.36 -0.55 -5.61; Ru 1.36 -0.55 -5.61; Ru -1.35 -3.42 4.50; Ru 1.35 -3.42 4.50; Ru 0.00 4.91 -3.51; Ru -1.35 -3.16 -5.06; Ru 1.36 -3.16 -5.06; Ru -1.35 3.18 -5.05; Ru 1.35 3.18 -5.05; Ru 0.00 1.18 6.10; Ru -2.70 -1.42 5.58; Ru 2.70 -1.42 5.58; Ru 0.00 -5.17 -4.00; Ru -2.71 1.17 6.08; Ru 2.71 1.17 6.08; Ru 0.00 1.46 -6.65; Ru -4.06 -0.56 -5.59; Ru 4.06 -0.56 -5.59; Ru -2.71 1.46 -6.65; Ru 2.70 1.46 -6.65; Ru 0.00 4.92 5.59; Ru 0.00 -2.28 -7.14; Ru -1.35 -0.55 7.67; Ru 1.35 -0.55 7.67; Ru -1.35 -3.15 7.13; Ru 1.35 -3.15 7.13; Ru -1.35 3.18 7.13; Ru 1.36 3.18 7.13; Ru 2.71 -2.28 -7.14; Ru -2.71 -2.28 -7.14; Ru 0.00 -5.16 6.07; Ru 0.00 4.05 -7.14; Ru 0.00 -4.87 -6.65; Ru 1.35 -0.29 -8.22; Ru -1.35 -0.29 -8.22; Ru -4.06 -0.55 7.66; Ru 4.06 -0.55 7.66; Ru 0.00 1.46 8.72; Ru 1.35 2.29 -8.75; Ru -1.35 2.29 -8.75; Ru 4.06 -0.29 -8.22; Ru -4.06 -0.29 -8.22; Ru 2.71 1.46 8.72; Ru -2.71 1.46 8.72; Ru 0.00 -2.28 9.21; Ru 1.35 -4.04 -8.75; Ru -1.35 -4.04 -8.75; Ru -2.70 -2.28 9.21; Ru 2.70 -2.28 9.21; Ru 0.00 -2.04 -9.71; Ru 0.00 -4.86 8.72; Ru 0.00 4.06 9.21; Ru 2.70 -2.04 -9.71; Ru -2.71 -2.04 -9.71; Ru 0.00 0.69 -10.35; Ru 1.35 -0.29 10.29; Ru -1.35 -0.29 10.29; Ru 0.00 4.29 -9.71; Ru 2.70 0.69 -10.35; Ru -2.71 0.69 -10.35; Ru -4.06 -0.29 10.29; Ru 4.06 -0.29 10.29; Ru 1.35 2.29 10.82; Ru -1.35 2.29 10.82; Ru -1.35 -4.04 10.82; Ru 1.35 -4.04 10.82; Ru 0.00 -5.65 -10.35; Ru 1.35 -1.16 -11.66; Ru -1.35 -1.17 -11.66; Ru 0.00 -2.04 11.78; Ru 1.35 2.58 -11.66; Ru -1.35 2.58 -11.66; Ru 2.70 -2.04 11.78; Ru -2.71 -2.04 11.78; Ru 1.35 -3.75 -11.66; Ru -1.35 -3.76 -11.66; Ru 4.06 -1.16 -11.66; Ru -4.06 -1.16 -11.66; Ru 0.00 0.69 12.42; Ru 0.00 4.29 11.78; Ru 2.70 0.69 12.42; Ru -2.71 0.69 12.42; Ru 0.00 -5.65 12.42"}, "run_times": ["relaxations with the learned potential PET-MAD, which propose the guest's sites, 3 runs (96 to 128 atoms): 95 to 339 s each on 16 vCPUs (AMD EPYC, Intel Xeon).", "r²SCAN relaxation, 13 runs (96 to 129 atoms): 80 to 768 s each on 8 vCPUs (AMD EPYC, Intel Xeon).", "r²SCAN single point, with a search for lower electronic states, in the DFT code, 3 runs (96 to 97 atoms): 664 to 996 s each on 8 vCPUs (AMD EPYC).", "PBEsol stresses of the perfect crystal, for its lattice, in the DFT code (2 atoms): 13 s on 16 vCPUs (AMD EPYC).", "PBEsol single point, with a search for lower electronic states, in the DFT code, 2 runs (96 to 97 atoms): 510 to 578 s each on 8 vCPUs (AMD EPYC).", "RPBE stresses of the perfect crystal, for its lattice, in the DFT code (2 atoms): 13 s on 16 vCPUs (AMD EPYC).", "RPBE single point, with a search for lower electronic states, in the DFT code, 2 runs (96 to 97 atoms): 440 to 588 s each on 8 vCPUs (AMD EPYC).", "r²SCAN single point, with a search for lower electronic states, in the DFT code, 5 runs (128 to 129 atoms): 43 to 126 s each on one H200.", "r²SCAN single point, with a search for lower electronic states, in the DFT code, 5 runs (129 atoms): 45 to 81 s each on one H100.", "PBEsol single point, with a search for lower electronic states, in the DFT code, 3 runs (128 to 129 atoms): 23 to 38 s each on one H100.", "RPBE single point, with a search for lower electronic states, in the DFT code, 2 runs (129 atoms): 24 to 36 s each on one H200.", "RPBE single point, with a search for lower electronic states, in the DFT code, 3 runs (128 to 129 atoms): 28 to 40 s each on one H100.", "r²SCAN relaxation, 5 runs (128 to 129 atoms): 17 to 24 s each on one H100.", "r²SCAN relaxation, 2 runs (129 atoms): 18 to 23 s each on one H200.", "PBEsol single point, with a search for lower electronic states, in the DFT code, 2 runs (128 to 129 atoms): 34 s each on one H200."]}